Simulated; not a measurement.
{"material": "Pm-3m Pd₃Sn(111) on Fm-3m Li₂O(111)", "family": "metals on semiconductors and insulators", "design": {"substrate": "Li2O", "film": "Pd3Sn", "fit": 1}, "method": "One abrupt interface between two stoichiometric slabs in vacuum, at 0 K, with the film strained to the substrate. Indices are on the axes of each space group's standard setting. Each crystal was relaxed beforehand in r²SCAN+rVV10 in VASP. The learned potential PET-MAD ranked its faces and endings, and with D3 chose the arrangement, and but for magnetic metals and some other magnets set the film's thinning and inner displacements and each slab's far face, which DFT holds as they are. r²SCAN+rVV10 in our DFT code (PAW, 480 eV, dipole correction) relaxed up to 6 Å on each side of the interface, and the same atoms of each slab alone, for up to three pairs of endings. The values are those of the pair with the highest work of separation less the cost of its two cuts, which is the potential's less what the bare slabs gain in DFT. Band edges are those of the unstrained bulk crystals in HSE06, plus any spin–orbit shift from r²SCAN in VASP, lined up by the atoms' potentials in each slab's middle, and followed to the interface along any field there.", "check_against_measurements": {"summary": "The barriers were compared with published measurements on 249 pairs, whatever face was measured and with a pair's two barriers related by its measured gap, and were 0.45 eV off for electrons and 0.53 for holes (root mean square), with the largest misses on wide gaps. Their differences between two substrates under one metal beat predicting none, though for electrons only narrowly without the gaps of over 5 eV, but those between two metals on one substrate didn't: they were 0.44 eV off against 0.38, though 70% of those measured at 0.2 eV or more had the right sign. The works were compared with those of 62 pairs, mostly from liquid drops on ceramics or glass and then raised by 28% (the median by which the solid metals' calculated surface energies exceed their liquids' measured surface tensions), and were 0.76 J/m² too high on average, most of all on nitrides, SiC and diamond, and their differences were worse than predicting none (1.04 against 0.54 J/m²). The dipole is unchecked. Where two metals' barriers were calculated to differ by 0.65 eV or more, the measured difference was typically a third of that, so a ranking of metals is the calculation's, and may not hold in real contacts. The 25 electron barriers that were calculated at 0.6 eV or less, with 1.5 eV or more for holes, were 0.5 eV too low on average. About a fifth of the library was added after this comparison: most of its magnets, ordered alloys and semimetals, every crystal of over 24 atoms, and those with Pr, Nd or a noble gas. Eleven electron barriers with those metals, seven of them Cr's, were then 0.77 eV off, or 0.43 without Cr on BN, which was 2.2 eV too low. Three more were stopped unfinished.", "properties": {"electron barrier": {"bar": "missed, with an error in a change of substrate of 0.63 eV, against a bar of 0.40 and 1.31 for predicting no change", "least_change_taken_as_resolved": "0.65 eV"}, "hole barrier": {"bar": "missed, with an error in a change of substrate of 0.80 eV, against a bar of 0.40 and 1.71 for predicting no change", "least_change_taken_as_resolved": "0.8 eV"}}, "failed": {"a barrier's change between two metals on one substrate": "an error of 0.44 eV, against a bar of 0.40 and 0.38 for predicting no change", "work of separation": "an error in a change of 1.04 J/m², against a bar of 0.45 and 0.54 for predicting no change"}}, "known_limit": "Against measurements of liquid metals on crystals with a gap, this method's works of separation did worse than predicting no change. They are those of ideal, clean faces, and can be many times the measured ones, above all on diamond, SiC and nitrides. Our DFT code often warns that a k-mesh, which is shifted off Γ, lacks the crystal's symmetry. For 107 bulk crystals with that warning, the HSE06 gaps were within 0.1 eV of VASP's. Its effect on the slabs is untested.", "warnings": ["Nothing tests how far the two crystals would react in time, or whether this interface could be grown. Other faces, endings or oxygen contents can give very different values."], "substrate": {"formula": "Li2O", "space_group": "Fm-3m", "lattice_lengths_A": [4.565, 4.565, 4.565], "face": "(111)", "cells_in_the_ending": 1, "outer_planes_before_relaxing": "Li, O at 0.7 Å, Li at 1.3 Å, Li at 2.6 Å", "on_the_relaxed_bare_face": "each element's outermost atom lies at a depth of 0.0 Å for Li and 0.6 Å for O", "hse06_gap_eV": 6.67, "r2scan_rvv10_gap_without_spin_orbit_coupling_eV": 5.72, "spin_orbit_coupling_included": false, "bare_ionisation_energy_eV": 4.97, "bare_electron_affinity_eV": -1.69}, "film": {"formula": "Pd3Sn", "space_group": "Pm-3m", "lattice_lengths_A": [3.993, 3.993, 3.993], "face": "(111)", "cells_in_the_ending": 1, "outer_planes_before_relaxing": "Pd₃Sn, Pd₃Sn at 2.3 Å", "on_the_relaxed_bare_face": "each element's outermost atom lies at a depth of 0.0 Å for Sn and 0.0 Å for Pd", "note": "The lattice lengths are the unstrained crystal's, and the bare levels the strained film's.", "bare_work_function_eV": 4.77}, "fit": "1 cell of Pd₃Sn(111) on 3 of Li₂O(111), with [1-10] along [1-21], in 27.1 Å² and 83 atoms; the film is strained by −1.0% and −1.0% in the plane and +1.0% along its normal", "values": {"electron_barrier_eV": 4.89, "hole_barrier_eV": 1.77, "work_of_separation_J_per_m2": 0.63, "shortest_distance_across_A": 2.7, "interface_dipole_eV": 1.57}, "standard_errors": {}, "definitions": {"electron_barrier_eV": "The substrate's conduction edge less the Fermi level.", "hole_barrier_eV": "The Fermi level less the substrate's valence edge.", "work_of_separation_J_per_m2": "The energy to part the interface into two relaxed slabs, with the film still strained.", "shortest_distance_across_A": "The shortest distance between an atom of the substrate and one of the film.", "interface_dipole_eV": "How far joining raises the film's levels against the substrate's, from where a common vacuum level puts them."}, "search": ["the learned potential PET-MAD, with D3's dispersion, relaxed 32 placings, and has a work of separation of 0.93 J/m² for this one", "Li₂O ends, before relaxing and in one cell of its face, in Li, O at 0.7 Å, Li at 1.3 Å, Li at 2.6 Å", "Pd₃Sn ends, before relaxing and in one cell of its face, in Pd₃Sn, Pd₃Sn at 2.3 Å"], "other_endings": [], "bonding": "shortest distance across 2.70 Å (Pd–Li, the film's atom first); contacts within 1.17 times their covalent radii and 0.7 Å of both atoms' shortest: Pd–Li 11.1 per nm² at 2.70–2.71 Å, Sn–Li 11.1 per nm² at 3.08–3.10 Å", "structure": {"cell_A": [[0.0, 5.591, 0.0], [-4.842, -2.795, 0.0], [0.0, 0.0, 43.2]], "symbols": "Li O Li Li O Li Li O Li Li O Li Li O Li Li O Li Li O Li Li O Li Li O Li Li O Li Li O Li Li O Li Li O Li Li O Li Li O Li Li O Li Li O Li Li O Li Li O Li Li O Li Li O Li Pd Pd Pd Sn Pd Pd Pd Sn Pd Pd Pd Sn Pd Pd Pd Sn Pd Pd Pd Sn", "substrate_atoms": 63, "positions_from_the_learned_potential_A": [[-3.23, 1.86, 7.21], [-4.84, 2.79, 7.84], [-1.61, 0.93, 8.49], [-4.84, 2.79, 9.81], [-1.61, 0.93, 10.46], [-3.23, 1.86, 11.11], [-1.61, 0.93, 12.41], [-3.23, 1.86, 13.07], [0.0, 5.59, 13.73], [-3.23, 1.86, 15.05], [0.0, 0.0, 15.71], [-1.61, 0.93, 16.37], [0.0, 0.0, 17.69], [-1.61, 0.93, 18.34], [-3.23, 1.86, 19.0], [-1.61, 0.93, 20.31], [-3.23, 1.87, 20.95], [-0.0, 0.0, 21.61], [-3.22, 1.87, 22.94], [-3.23, 0.0, 23.53], [-1.66, 0.95, 24.22], [-4.84, -0.93, 7.21], [-1.61, 2.79, 7.84], [-3.22, 3.73, 8.49], [-1.61, 2.79, 9.81], [-3.22, 3.73, 10.46], [-4.84, -0.93, 11.11], [-3.23, 3.73, 12.41], [-0.0, 1.86, 13.07], [-1.61, 2.8, 13.73], [-0.0, 1.86, 15.05], [-1.61, 2.8, 15.71], [-3.23, 3.73, 16.37], [-1.61, 2.8, 17.69], [-3.23, -1.86, 18.34], [-0.0, 1.86, 19.0], [-3.23, -1.86, 20.31], [-0.0, 1.86, 20.95], [-1.62, 2.8, 21.61], [-0.0, 1.87, 22.94], [-0.0, 0.0, 23.6], [-3.19, -1.83, 24.22], [-1.61, 4.66, 7.21], [-3.23, -0.0, 7.84], [-4.84, 0.93, 8.49], [-3.23, -0.0, 9.81], [-4.84, 0.93, 10.46], [-1.61, 4.66, 11.11], [-0.0, 3.73, 12.41], [-1.61, 4.66, 13.07], [-3.23, -0.0, 13.73], [-1.61, 4.66, 15.05], [-3.23, -0.0, 15.71], [-0.0, 3.73, 16.37], [-3.23, -0.0, 17.69], [-0.0, 3.73, 18.34], [-1.61, 4.66, 19.0], [-0.0, 3.73, 20.31], [-1.61, -0.93, 20.95], [-3.23, 0.0, 21.61], [-1.61, -0.93, 22.93], [-1.61, 2.8, 23.54], [-4.84, 0.89, 24.22], [-0.77, 1.39, 35.88], [-0.77, 4.2, 35.88], [-3.19, 2.8, 35.89], [-3.2, -0.0, 35.99], [-2.4, 4.2, 33.62], [-2.39, 1.39, 33.62], [-4.81, 0.0, 33.61], [-4.81, 2.79, 33.64], [-4.0, 1.4, 31.31], [-4.0, -1.4, 31.31], [-1.58, -0.0, 31.31], [-1.58, 2.79, 31.31], [-0.79, 1.38, 29.02], [-0.75, 4.19, 29.02], [-3.2, 2.82, 29.02], [-3.19, -0.0, 28.98], [-2.34, 4.21, 26.74], [-2.43, 1.43, 26.74], [-4.81, -0.06, 26.74], [-4.82, 2.79, 26.58]], "relaxed_positions_A": [[-3.23, 1.86, 7.21], [-4.84, 2.79, 7.84], [-1.61, 0.93, 8.49], [-4.84, 2.79, 9.81], [-1.61, 0.93, 10.46], [-3.23, 1.86, 11.11], [-1.61, 0.93, 12.41], [-3.23, 1.86, 13.07], [0.0, 5.59, 13.73], [-3.23, 1.86, 15.05], [0.0, 0.0, 15.71], [-1.61, 0.93, 16.37], [0.0, 0.0, 17.69], [-1.61, 0.93, 18.34], [-3.23, 1.86, 19.0], [-1.61, 0.93, 20.31], [-3.23, 1.87, 20.97], [0.0, -0.0, 21.62], [-3.23, 1.87, 22.96], [-3.23, -0.0, 23.57], [-1.64, 0.95, 24.26], [-4.84, -0.93, 7.21], [-1.61, 2.79, 7.84], [-3.22, 3.73, 8.49], [-1.61, 2.79, 9.81], [-3.22, 3.73, 10.46], [-4.84, -0.93, 11.11], [-3.23, 3.73, 12.41], [0.0, 1.86, 13.07], [-1.61, 2.8, 13.73], [0.0, 1.86, 15.05], [-1.61, 2.8, 15.71], [-3.23, 3.73, 16.37], [-1.61, 2.8, 17.69], [-3.23, -1.86, 18.34], [0.0, 1.86, 19.0], [-3.23, -1.86, 20.31], [0.0, 1.86, 20.97], [-1.61, 2.8, 21.62], [-0.0, 1.86, 22.96], [0.0, 0.0, 23.65], [-3.2, -1.85, 24.26], [-1.61, 4.66, 7.21], [-3.23, -0.0, 7.84], [-4.84, 0.93, 8.49], [-3.23, -0.0, 9.81], [-4.84, 0.93, 10.46], [-1.61, 4.66, 11.11], [0.0, 3.73, 12.41], [-1.61, 4.66, 13.07], [-3.23, 0.0, 13.73], [-1.61, 4.66, 15.05], [-3.23, 0.0, 15.71], [0.0, 3.73, 16.37], [-3.23, 0.0, 17.69], [0.0, 3.73, 18.34], [-1.61, 4.66, 19.0], [-0.0, 3.73, 20.31], [-1.61, -0.93, 20.97], [-3.23, -0.0, 21.62], [-1.61, -0.93, 22.96], [-1.61, 2.8, 23.56], [-4.85, 0.9, 24.26], [-0.77, 1.4, 35.94], [-0.77, 4.2, 35.95], [-3.19, 2.8, 35.95], [-3.2, 0.01, 36.05], [-2.4, 4.21, 33.68], [-2.39, 1.4, 33.68], [-4.81, 0.01, 33.68], [-4.81, 2.8, 33.7], [-4.0, 1.4, 31.38], [-4.0, -1.39, 31.38], [-1.58, 0.01, 31.38], [-1.58, 2.8, 31.38], [-0.8, 1.39, 29.07], [-0.75, 4.19, 29.07], [-3.2, 2.83, 29.07], [-3.2, 0.0, 29.07], [-2.35, 4.22, 26.79], [-2.44, 1.43, 26.8], [-4.81, -0.06, 26.79], [-4.82, 2.79, 26.7]], "largest_force_eV_per_A": 0.043}, "run_times": ["structure search with the learned potential PET-MAD and D3 (83 atoms): 132 s on 16 vCPUs (Intel Xeon).", "r²SCAN+rVV10 potentials and edges of a bulk crystal in our DFT code (3 atoms): 4 s on 16 vCPUs (AMD EPYC).", "HSE06 band edges of a bulk crystal in our DFT code (3 atoms): 4 s on 16 vCPUs (AMD EPYC).", "r²SCAN+rVV10 relaxation of a slab in our DFT code, 3 runs (20 to 83 atoms): 31 to 226 s each on 16 vCPUs (AMD EPYC, Intel Xeon).", "r²SCAN+rVV10 single point of a slab in our DFT code, 3 runs (20 to 83 atoms): 56 to 190 s each on 16 vCPUs (Intel Xeon)."]}